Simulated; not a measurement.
{"material": "amorphous As₃₉Te₆₁", "family": "chalcogenide glasses", "design": {"Ge": 0, "As": 39, "Sb": 0, "Si": 0, "Ga": 0, "chalcogens": {"Te": 100}}, "nominal_atomic_percent": {"As": 39, "Te": 61.0}, "method": "One small cell of this glass, which a learned potential quenched from the melt. r²SCAN-D3 in the DFT code relaxed the atoms without spin, in a cell whose volume the potential had set, and HSE06 was run on the result. A gap lies between a cell's highest filled and lowest empty levels at Γ. The gap without tail states leaves about four orbitals per hundred atoms out of each band. The formation energy is from the elements' crystals, with no correction. The quench is many orders of magnitude faster than any real melt's, and the glass has no hydrogen or pores, so a deposited film may be denser or lighter. This composition may crystallise or unmix when it is really melted. In tests r²SCAN-D3 lowered the potential's resting cells by 20 to 75 meV/atom, so the potential's structures are approximate.", "check_against_measurements": "None of these values has been checked against measurements.", "atoms_in_the_cell": {"As": 32, "Te": 50}, "shows_crystalline_order": false, "formation_energy_ev_per_atom": 0.123, "r2scan_gap_ev": 0.299, "r2scan_gap_without_tail_states_ev": 0.858, "hse06_gap_ev": 0.431, "hse06_gap_without_tail_states_ev": 1.117, "relaxation": {"converged": true, "steps": 20, "energy_change_ev": -3.729, "largest_force_left_ev_per_angstrom": 0.046}, "structure_from_the_learned_potential": {"cubic_cell_side_angstrom": 13.87, "positions_angstrom": {"As": [[12.221, 5.133, 9.134], [1.775, 5.089, 3.87], [9.032, 4.55, 8.512], [0.259, 13.128, 4.941], [0.538, 7.895, 9.786], [8.254, 12.239, 7.048], [4.601, 1.945, 2.717], [8.663, 6.197, 2.261], [11.625, 13.302, 7.685], [2.297, 4.43, 1.51], [0.665, 10.864, 7.7], [4.941, 12.806, 5.079], [11.419, 13.717, 11.955], [0.242, 13.32, 7.547], [7.025, 13.034, 1.823], [9.539, 9.194, 6.022], [13.673, 2.296, 10.171], [8.956, 8.115, 12.878], [5.862, 11.55, 7.06], [4.732, 4.329, 2.014], [0.719, 5.419, 10.005], [5.306, 13.46, 8.563], [13.481, 8.269, 12.089], [11.363, 11.045, 8.754], [0.691, 9.735, 1.486], [9.087, 0.327, 0.984], [12.217, 7.613, 8.618], [13.743, 5.986, 13.01], [2.069, 11.808, 1.976], [5.736, 2.895, 10.194], [1.658, 9.34, 13.062], [11.623, 3.024, 13.744]], "Te": [[3.011, 7.217, 0.023], [7.06, 0.352, 4.216], [10.539, 8.324, 1.129], [7.102, 4.193, 6.715], [3.594, 8.576, 6.015], [8.233, 9.976, 3.832], [7.391, 6.219, 13.812], [3.784, 6.124, 11.318], [12.173, 4.089, 2.277], [8.843, 13.427, 12.364], [4.343, 10.483, 2.003], [4.257, 3.575, 12.319], [1.702, 12.867, 13.438], [11.536, 1.271, 3.761], [10.51, 2.654, 5.986], [8.141, 3.715, 10.891], [3.925, 0.783, 6.668], [13.149, 7.668, 6.175], [12.283, 11.221, 5.021], [0.165, 2.469, 12.756], [8.025, 3.661, 3.155], [8.209, 2.803, 0.52], [8.645, 7.058, 9.367], [4.067, 8.796, 8.838], [1.232, 2.585, 4.654], [5.223, 0.599, 0.529], [12.222, 11.3, 11.214], [8.815, 11.124, 9.364], [3.025, 8.195, 2.927], [11.272, 5.244, 12.352], [7.403, 8.059, 7.131], [7.483, 10.102, 13.767], [1.984, 1.765, 2.062], [7.644, 0.711, 8.105], [10.132, 12.636, 4.014], [2.049, 11.027, 5.439], [13.226, 6.687, 1.697], [12.2, 10.967, 0.903], [13.178, 13.599, 1.263], [2.615, 11.122, 9.53], [6.811, 7.546, 3.564], [5.76, 9.767, 11.594], [13.017, 3.851, 6.895], [1.265, 0.114, 10.134], [10.69, 6.993, 5.093], [11.187, 1.243, 9.667], [1.88, 4.757, 7.744], [5.101, 4.925, 8.576], [4.311, 12.118, 12.023], [4.318, 4.929, 4.554]]}}, "structure_relaxed_by_dft": {"cubic_cell_side_angstrom": 13.87, "positions_angstrom": {"As": [[11.952, 4.864, 9.177], [1.055, 4.543, 4.437], [8.721, 4.526, 8.269], [0.025, 12.454, 4.825], [0.549, 7.5, 9.756], [7.92, 11.703, 6.936], [5.244, 2.92, 2.914], [9.241, 6.251, 1.523], [11.258, 13.07, 7.642], [1.845, 4.054, 2.113], [0.646, 10.925, 7.973], [4.791, 12.888, 5.016], [11.022, 13.617, 11.848], [13.702, 13.146, 7.221], [6.417, 13.431, 1.466], [9.548, 8.939, 6.036], [0.043, 2.254, 10.872], [9.435, 8.735, 12.821], [5.461, 11.699, 7.191], [4.13, 5.063, 2.382], [0.455, 4.902, 9.944], [5.582, 13.845, 8.439], [13.552, 8.104, 12.002], [11.055, 10.904, 8.814], [0.725, 9.917, 1.241], [8.667, 0.328, 0.606], [12.152, 7.366, 8.695], [0.315, 5.866, 12.906], [2.196, 11.911, 1.808], [5.392, 3.109, 10.366], [1.66, 9.418, 12.857], [12.25, 2.859, 0.02]], "Te": [[3.155, 7.539, 0.145], [6.989, 0.213, 3.995], [10.936, 8.445, 1.096], [6.644, 3.846, 6.794], [3.373, 8.052, 7.051], [8.042, 9.677, 3.979], [7.958, 6.512, 13.079], [3.551, 6.694, 11.032], [12.25, 4.058, 2.353], [8.39, 13.445, 11.95], [4.559, 10.674, 2.172], [4.585, 4.398, 12.49], [2.331, 12.876, 13.234], [11.457, 1.098, 3.723], [10.228, 2.841, 5.472], [8.101, 2.991, 10.313], [4.015, 0.982, 6.585], [13.168, 7.523, 6.295], [12.096, 10.637, 4.338], [0.965, 2.651, 13.304], [7.897, 3.865, 2.504], [8.308, 2.834, 13.744], [8.135, 6.869, 9.32], [3.914, 9.261, 9.47], [0.928, 1.994, 5.103], [4.9, 1.606, 0.679], [11.988, 11.262, 11.278], [8.508, 11.022, 9.441], [3.215, 8.404, 2.917], [11.717, 5.103, 12.55], [7.271, 7.991, 6.948], [7.844, 10.282, 0.344], [2.733, 1.319, 3.003], [7.956, 0.469, 7.358], [10.026, 12.509, 3.948], [1.918, 10.746, 5.63], [0.158, 6.238, 1.68], [12.468, 11.455, 0.787], [13.726, 0.013, 1.322], [2.426, 11.879, 9.64], [7.43, 7.048, 3.264], [5.881, 10.036, 12.227], [12.626, 3.295, 7.125], [1.995, 1.154, 9.624], [10.761, 6.777, 5.139], [11.393, 0.994, 9.587], [1.697, 4.059, 7.761], [4.865, 5.073, 8.657], [4.958, 12.615, 12.165], [3.564, 5.235, 4.991]]}}, "run_times": ["a learned potential's quench at 0.5 K/ps in LAMMPS, 4 melts to a run, 4 runs (400 atoms): 4,642 to 4,700 s each on 4 vCPUs (Intel Xeon).", "a learned potential's quench of 6 small cells in LAMMPS (82 atoms): 190 s on 4 vCPUs (Intel Xeon).", "r²SCAN-D3 relaxation, 6 runs (82 atoms): 187 to 365 s each on 16 vCPUs (AMD EPYC).", "r²SCAN-D3 single point, 6 runs (82 atoms): 10 to 35 s each on 16 vCPUs (AMD EPYC, Intel Xeon).", "HSE06 single point, 6 runs (82 atoms): 28 to 92 s each on 16 vCPUs (AMD EPYC, Intel Xeon)."]}